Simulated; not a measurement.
{"formula": "FrKF4", "space_group": "C2/c", "property": "band gap", "method": {"name": "HSE06, without phonons or spin–orbit coupling, but for the values that name the coupling", "program": "dft", "known_error": "We have no test on such magnets, and in our tests on 44 magnetic insulators of 3d metals HSE06 missed the measured gap by 0.7 eV on average."}, "notes": ["Whether the gap is direct is judged in the zone of the magnetic cell, which is twice as large as the crystal's primitive cell and folds its bands.", "That is with the moments along c, and is only an estimate, since a magnet's band edges may be other states in the two methods.", "The remaining notes are on the crystal's structure and ground state.", "Nearly all the compounds of Fr from which the hull is built are copies of like elements' compounds, so a missing competing phase is likelier than usual.", "r²SCAN can choose the wrong magnetic order, or give one to a crystal that really has none."], "values": {"band_gap_eV": 4.34, "gap_type": "direct", "least_direct_gap_eV": 4.34, "band_gap_with_spin_orbit_eV": 4.2, "sizes_of_the_largest_moments_within_atomic_spheres_μB": {"F": 0.48}}, "structure": {"cell": {"a": 10.711, "b": 11.2, "c": 7.234, "beta": 133.74}, "sites": [["Fr", "4e", 0, 0.1404, 0.25], ["K", "4e", 0, 0.5418, 0.25], ["F", "8f", 0.135, 0.3586, 0.1927], ["F", "8f", 0.249, 0.0103, 0.2474]], "relaxed_in": "r²SCAN", "starting_structure": "a guess, made by putting other elements into another crystal's structure, with its cell estimated from like compounds, by learned potentials and a fit to DFT's volumes"}, "ground_state": {"method": "r²SCAN", "program": "dft", "energy_above_hull_meV_per_atom": 34, "band_gap_eV": 2.49, "band_gap_with_spin_orbit_eV": 2.34, "magnetic_order": "antiferromagnetic"}, "notes_on_the_results": {"notes": ["The gap with spin–orbit coupling is HSE06's, less the 0.14 eV that the coupling takes from the gap in r²SCAN on this structure."]}, "run_times": {"this_property": ["HSE06 single point with band energies (24 atoms, 8 k-points, bands at 1 k-point, spin-polarised): 40 s on 32 vCPUs (Intel Xeon)."]}}